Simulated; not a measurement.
{"material": "Pbca HfO₂(010) on P2₁ HfZrO₄(001) [ferroelectric hafnia (100)]", "family": "junctions of semiconductors and insulators", "design": {"substrate": "HfZrO4 P2_1", "film": "HfO2 Pbca", "fit": 1}, "method": "One abrupt interface between two stoichiometric slabs in vacuum, at 0 K, with the film strained to the substrate. Indices are on the axes of each space group's standard setting. Each crystal was relaxed beforehand in r²SCAN+rVV10 in VASP. The learned potential PET-MAD ranked its faces and endings, and with D3 chose the arrangement, and but for magnetic metals and some other magnets set the film's thinning and inner displacements and each slab's far face, which DFT holds as they are. r²SCAN+rVV10 in our DFT code (PAW, 480 eV, dipole correction) relaxed up to 6 Å on each side of the interface, and the same atoms of each slab alone, for up to three pairs of endings. The values are those of the pair with the highest work of separation less the cost of its two cuts, which is the potential's less what the bare slabs gain in DFT. Band edges are those of the unstrained bulk crystals in HSE06, plus any spin–orbit shift from r²SCAN in VASP, lined up by the atoms' potentials in each slab's middle, and followed to the interface along any field there.", "check_against_measurements": {"summary": "The valence offsets were compared with published measurements on 103 pairs, whatever face was measured, and the conduction offsets on 40, many of them derived from measured gaps. They were 0.91 and 0.93 eV off (root mean square). Half of the valence offsets were within 0.38 eV, but 19 missed by over 1 eV, and the worst by 3.9 eV. Sorted afterwards, those with a face that is said to be made neutral by a partly filled plane, or with a warning of a field, did no better than predicting no change, and those with a gap of over 6 eV were about 1.2 eV off. The work and the dipole are unchecked. About a fifth of the library was added after this comparison: most of its magnets, ordered alloys and semimetals, every crystal of over 24 atoms, and those with Pr, Nd or a noble gas.", "properties": {"valence offset": {"bar": "missed, with a mean error in a change of 0.92 eV, against a bar of 0.35 and 1.76 for predicting no change", "least_change_taken_as_resolved": "0.95 eV"}, "conduction offset": {"bar": "missed, with a mean error in a change of 0.70 eV, against a bar of 0.35 and 1.42 for predicting no change", "least_change_taken_as_resolved": "0.95 eV"}}}, "warnings": ["Under this face, HfZrO₄'s ordered cell has planes with unlike shares of Hf and Zr, where a random alloy's are alike. So its bare levels and the values belong to this ordering and ending, and needn't be the alloy's.", "HfZrO₄ is a small ordered cell, which stands for a crystal whose mixed atoms are usually disordered. Its gap and band edges may differ from a random one's by a few tenths of an eV.", "Nothing tests how far the two crystals would react in time, or whether this interface could be grown. Other faces, endings or oxygen contents can give very different values."], "caution": "Some of these results are doubtful; see the notes after them.", "substrate": {"formula": "HfZrO4", "space_group": "P2_1", "lattice_lengths_A": [5.039, 5.06, 5.247], "face": "(001)", "cells_in_the_ending": 1, "outer_planes_before_relaxing": "O, O at 0.5 Å, Hf at 1.0 Å, Hf at 1.4 Å (the cut goes through a plane of O₂, and leaves it partly filled, with O)", "on_the_relaxed_bare_face": "each element's outermost atom lies at a depth of 0.0 Å for O, 0.9 Å for Hf and 3.5 Å for Zr", "hse06_gap_eV": 5.72, "r2scan_rvv10_gap_without_spin_orbit_coupling_eV": 4.6, "spin_orbit_coupling_included": true, "bare_ionisation_energy_eV": 8.74, "bare_electron_affinity_eV": 3.02}, "film": {"formula": "HfO2", "space_group": "Pbca", "lattice_lengths_A": [5.037, 9.968, 5.214], "face": "(010)", "cells_in_the_ending": 1, "outer_planes_before_relaxing": "O₂, Hf₂ at 0.9 Å, O₂ at 1.8 Å, O₂ at 2.3 Å", "on_the_relaxed_bare_face": "each element's outermost atom lies at a depth of 0.0 Å for O and 1.0 Å for Hf", "note": "The lattice lengths are the unstrained crystal's, and the bare levels the strained film's.", "hse06_gap_eV": 6.01, "r2scan_rvv10_gap_without_spin_orbit_coupling_eV": 4.88, "spin_orbit_coupling_included": true, "bare_ionisation_energy_eV": 8.65, "bare_electron_affinity_eV": 2.64}, "fit": "1 cell of HfO₂(010) on 1 of HfZrO₄(001), with [100] along [100], in 25.5 Å² and 96 atoms; the film is strained by +0.1% and −2.9% in the plane and +1.4% along its normal", "values": {"valence_offset_eV": -0.24, "conduction_offset_eV": 0.05, "work_of_separation_J_per_m2": 3.72, "shortest_distance_across_A": 2.04, "interface_dipole_eV": -0.33, "alignment": "between types I and II, as the two conduction edges are nearly level"}, "standard_errors": {"work_of_separation_J_per_m2": 0.03, "valence_offset_eV": 0.02, "conduction_offset_eV": 0.02, "interface_dipole_eV": 0.1}, "definitions": {"valence_offset_eV": "The film's valence edge less the substrate's.", "conduction_offset_eV": "The film's conduction edge less the substrate's.", "work_of_separation_J_per_m2": "The energy to part the interface into two relaxed slabs, with the film still strained.", "shortest_distance_across_A": "The shortest distance between an atom of the substrate and one of the film.", "interface_dipole_eV": "How far joining raises the film's levels against the substrate's, from where a common vacuum level puts them.", "standard_errors": "Rough allowances for tied endings, a field in a slab, charge in r²SCAN's bands or a semimetal's gap on the k-mesh. They aren't statistical, and leave out the method's own error."}, "search": ["the learned potential PET-MAD, with D3's dispersion, relaxed 32 placings of 2 pairs of endings, and has a work of separation of 3.60 J/m² for this one", "HfZrO₄ ends, before relaxing and in one cell of its face, in O, O at 0.5 Å, Hf at 1.0 Å, Hf at 1.4 Å (the cut goes through a plane of O₂, and leaves it partly filled, with O)", "HfO₂ ends, before relaxing and in one cell of its face, in O₂, Hf₂ at 0.9 Å, O₂ at 1.8 Å, O₂ at 2.3 Å", "HfZrO₄'s indices are on its ordered cell's axes, and its (001) is the (100) face of its parent ferroelectric hafnia"], "other_endings": ["in the same DFT with HfZrO₄ ending in O, O at 0.5 Å, Zr at 1.1 Å, Zr at 1.4 Å (the cut goes through a plane of O₂, and leaves it partly filled, with O), which ranks 0.06 J/m² behind: valence offset −0.21 eV, conduction offset +0.08 eV, dipole −0.13 eV and work of separation 3.66 J/m², with a bare ionisation energy of 8.58 eV for HfZrO₄ and Hf–O nearest across (its joined cell's furthest atom, of O, moved 0.38 Å)", "another pair of endings ties with the first, in this ranking or in the potential's alone, so its values could have come first"], "bonding": "shortest distance across 2.04 Å (Hf–O, the film's atom first); contacts within 1.17 times their covalent radii and 0.7 Å of both atoms' shortest: Hf–O 7.8 per nm² at 2.04 Å, O–Hf 11.8 per nm² at 2.05–2.35 Å", "structure": {"cell_A": [[5.039, 0.0, 0.0], [0.0, 5.06, 0.0], [0.0, 0.0, 53.76]], "symbols": "O O Zr Zr O O O O Hf Hf O O O O Zr Zr O O O O Hf Hf O O O O Zr Zr O O O O Hf Hf O O O O Zr Zr O O O O Hf Hf O O O O Hf Hf O O O O Hf Hf O O O O Hf Hf O O O O Hf Hf O O O O Hf Hf O O O O Hf Hf O O O O Hf Hf O O O O Hf Hf O O", "substrate_atoms": 48, "positions_from_the_learned_potential_A": [[5.01, 1.25, 6.54], [2.55, 3.94, 6.71], [3.82, 2.53, 7.5], [1.22, 0.05, 7.65], [2.29, 1.61, 8.35], [4.96, 3.79, 8.62], [4.92, 1.27, 9.14], [2.31, 4.19, 9.47], [1.2, 2.53, 10.07], [3.86, 0.02, 10.39], [2.83, 1.75, 10.97], [0.19, 3.79, 11.38], [0.18, 1.27, 11.69], [2.89, 4.36, 12.18], [3.86, 2.51, 12.71], [1.18, 5.04, 13.04], [2.14, 1.83, 13.57], [4.84, 3.78, 14.11], [4.83, 1.25, 14.28], [2.17, 4.34, 14.81], [1.16, 2.52, 15.33], [3.87, 5.05, 15.67], [2.86, 1.8, 16.19], [0.2, 3.78, 16.71], [0.19, 1.25, 16.88], [2.9, 4.36, 17.43], [3.86, 2.51, 17.96], [1.18, 5.04, 18.29], [2.14, 1.83, 18.82], [4.84, 3.78, 19.36], [4.83, 1.25, 19.53], [2.17, 4.34, 20.06], [1.16, 2.52, 20.58], [3.87, 5.05, 20.91], [2.86, 1.8, 21.44], [0.2, 3.78, 21.96], [0.19, 1.25, 22.15], [2.89, 4.35, 22.67], [3.86, 2.51, 23.21], [1.18, 5.04, 23.54], [2.15, 1.83, 24.09], [4.86, 3.77, 24.58], [4.82, 1.24, 24.81], [2.17, 4.39, 25.31], [1.15, 2.52, 25.85], [3.89, 5.03, 26.14], [2.91, 2.13, 26.76], [0.19, 3.79, 27.12], [2.72, 2.76, 47.22], [0.2, 3.78, 47.22], [3.6, 4.22, 46.21], [1.08, 2.31, 46.21], [4.8, 0.83, 45.36], [2.28, 0.64, 45.36], [4.73, 3.26, 44.78], [2.21, 3.27, 44.78], [0.98, 4.75, 43.9], [3.5, 1.78, 43.9], [1.63, 1.37, 42.95], [4.15, 0.09, 42.95], [4.13, 2.62, 42.13], [1.61, 3.91, 42.13], [3.48, 4.36, 41.18], [0.96, 2.17, 41.18], [2.26, 0.79, 40.24], [4.78, 0.68, 40.24], [2.24, 3.21, 39.78], [4.76, 3.32, 39.78], [1.01, 4.7, 38.84], [3.53, 1.83, 38.84], [0.37, 1.38, 37.9], [2.89, 0.09, 37.9], [2.89, 2.62, 37.07], [0.37, 3.92, 37.07], [3.53, 4.36, 36.13], [1.01, 2.17, 36.13], [4.76, 0.78, 35.18], [2.24, 0.69, 35.18], [4.78, 3.21, 34.73], [2.26, 3.32, 34.73], [0.96, 4.7, 33.79], [3.48, 1.83, 33.79], [1.6, 1.39, 32.85], [4.15, 0.1, 32.81], [4.12, 2.63, 32.03], [1.62, 3.92, 32.01], [3.48, 4.37, 31.04], [0.95, 2.18, 31.09], [2.25, 0.8, 30.15], [4.78, 0.72, 30.06], [2.21, 3.19, 29.66], [4.76, 3.31, 29.7], [1.01, 4.72, 28.74], [3.53, 1.85, 28.68], [0.27, 1.24, 27.51], [2.92, 5.0, 27.95]], "relaxed_positions_A": [[5.01, 1.25, 6.54], [2.55, 3.94, 6.71], [3.82, 2.53, 7.5], [1.22, 0.05, 7.65], [2.29, 1.61, 8.35], [4.96, 3.79, 8.62], [4.92, 1.27, 9.14], [2.31, 4.19, 9.47], [1.2, 2.53, 10.07], [3.86, 0.02, 10.39], [2.83, 1.75, 10.97], [0.19, 3.79, 11.38], [0.18, 1.27, 11.69], [2.89, 4.36, 12.18], [3.86, 2.51, 12.71], [1.18, 5.04, 13.04], [2.14, 1.83, 13.57], [4.84, 3.78, 14.11], [4.83, 1.25, 14.28], [2.17, 4.34, 14.81], [1.16, 2.52, 15.33], [3.87, 5.05, 15.67], [2.86, 1.8, 16.19], [0.2, 3.78, 16.71], [0.19, 1.25, 16.88], [2.9, 4.36, 17.43], [3.86, 2.51, 17.96], [1.18, 5.04, 18.29], [2.14, 1.83, 18.82], [4.84, 3.78, 19.36], [4.83, 1.25, 19.53], [2.17, 4.34, 20.06], [1.16, 2.52, 20.58], [3.87, 5.05, 20.91], [2.86, 1.8, 21.44], [0.2, 3.78, 21.95], [0.19, 1.25, 22.15], [2.89, 4.36, 22.68], [3.86, 2.51, 23.21], [1.18, 5.04, 23.54], [2.15, 1.84, 24.09], [4.86, 3.76, 24.58], [4.82, 1.24, 24.81], [2.17, 4.39, 25.32], [1.15, 2.51, 25.86], [3.89, 5.02, 26.14], [2.91, 2.14, 26.76], [0.2, 3.79, 27.12], [2.73, 2.76, 47.21], [0.21, 3.78, 47.21], [3.61, 4.22, 46.2], [1.09, 2.32, 46.2], [4.81, 0.83, 45.35], [2.29, 0.65, 45.35], [4.74, 3.26, 44.77], [2.22, 3.27, 44.77], [0.99, 4.75, 43.89], [3.51, 1.79, 43.89], [1.64, 1.38, 42.94], [4.16, 0.1, 42.94], [4.14, 2.62, 42.12], [1.62, 3.92, 42.12], [3.49, 4.36, 41.17], [0.97, 2.18, 41.17], [2.27, 0.79, 40.23], [4.78, 0.69, 40.23], [2.25, 3.22, 39.77], [4.77, 3.32, 39.77], [1.02, 4.71, 38.83], [3.54, 1.83, 38.83], [0.38, 1.39, 37.89], [2.9, 0.09, 37.89], [2.9, 2.62, 37.06], [0.38, 3.92, 37.06], [3.54, 4.36, 36.12], [1.02, 2.18, 36.12], [4.77, 0.79, 35.17], [2.25, 0.69, 35.17], [4.79, 3.22, 34.72], [2.27, 3.32, 34.72], [0.97, 4.71, 33.78], [3.49, 1.83, 33.78], [1.61, 1.4, 32.85], [4.15, 0.1, 32.8], [4.12, 2.63, 32.01], [1.62, 3.93, 32.0], [3.48, 4.38, 31.04], [0.96, 2.18, 31.08], [2.26, 0.81, 30.15], [4.78, 0.73, 30.05], [2.22, 3.19, 29.65], [4.76, 3.32, 29.69], [1.02, 4.72, 28.73], [3.54, 1.87, 28.68], [0.28, 1.24, 27.5], [2.93, 5.0, 27.95]], "largest_force_eV_per_A": 0.019}, "notes_on_the_results": {"warnings": ["HfZrO₄'s bare levels, and so the dipole, are those of its partly filled plane, and may be far from a real surface's. So may the line-up, where the crystals hardly bond."]}, "run_times": ["structure search with the learned potential PET-MAD and D3 (96 atoms): 221 s on 16 vCPUs (AMD EPYC).", "r²SCAN+rVV10 potentials and edges of a bulk crystal in our DFT code, 2 runs (12 to 24 atoms): 9 to 12 s each on 16 vCPUs (AMD EPYC, Intel Xeon).", "HSE06 band edges of a bulk crystal in our DFT code (12 atoms): 15 s on 16 vCPUs (Intel Xeon).", "HSE06 band edges of a bulk crystal in our DFT code (24 atoms): 25 s on 60 vCPUs (AMD EPYC).", "r²SCAN+rVV10 relaxation of a slab in our DFT code, 5 runs (48 to 96 atoms): 36 to 218 s each on 16 vCPUs (AMD EPYC, Intel Xeon).", "r²SCAN+rVV10 single point of a slab in our DFT code, 5 runs (48 to 96 atoms): 16 to 108 s each on 16 vCPUs (AMD EPYC)."]}